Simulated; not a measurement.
{"material": "P-31m PbSb₂O₆(11-20) on P4₂/mnm TiO₂(101)", "family": "junctions of semiconductors and insulators", "design": {"substrate": "TiO2", "film": "PbSb2O6", "fit": 1}, "method": "One abrupt interface between two stoichiometric slabs in vacuum, at 0 K, with the film strained to the substrate. Indices are on the axes of each space group's standard setting. Each crystal was relaxed beforehand in r²SCAN+rVV10 in VASP. The learned potential PET-MAD ranked its faces and endings, and with D3 chose the arrangement, and but for magnetic metals and some other magnets set the film's thinning and inner displacements and each slab's far face, which DFT holds as they are. r²SCAN+rVV10 in our DFT code (PAW, 480 eV, dipole correction) relaxed up to 6 Å on each side of the interface, and the same atoms of each slab alone, for up to three pairs of endings. The values are those of the pair with the highest work of separation less the cost of its two cuts, which is the potential's less what the bare slabs gain in DFT. Band edges are those of the unstrained bulk crystals in HSE06, plus any spin–orbit shift from r²SCAN in VASP, lined up by the atoms' potentials in each slab's middle, and followed to the interface along any field there.", "check_against_measurements": {"summary": "The valence offsets were compared with published measurements on 103 pairs, whatever face was measured, and the conduction offsets on 40, many of them derived from measured gaps. They were 0.91 and 0.93 eV off (root mean square). Half of the valence offsets were within 0.38 eV, but 19 missed by over 1 eV, and the worst by 3.9 eV. Sorted afterwards, those with a face that is said to be made neutral by a partly filled plane, or with a warning of a field, did no better than predicting no change, and those with a gap of over 6 eV were about 1.2 eV off. The work and the dipole are unchecked. About a fifth of the library was added after this comparison: most of its magnets, ordered alloys and semimetals, every crystal of over 24 atoms, and those with Pr, Nd or a noble gas.", "properties": {"valence offset": {"bar": "missed, with a mean error in a change of 0.92 eV, against a bar of 0.35 and 1.76 for predicting no change", "least_change_taken_as_resolved": "0.95 eV"}, "conduction offset": {"bar": "missed, with a mean error in a change of 0.70 eV, against a bar of 0.35 and 1.42 for predicting no change", "least_change_taken_as_resolved": "0.95 eV"}}}, "warnings": ["Nothing tests how far the two crystals would react in time, or whether this interface could be grown. Other faces, endings or oxygen contents can give very different values."], "caution": "Some of these results are doubtful; see the notes after them.", "substrate": {"formula": "TiO2", "space_group": "P4_2/mnm", "lattice_lengths_A": [4.587, 4.587, 2.957], "face": "(101)", "cells_in_the_ending": 1, "outer_planes_before_relaxing": "O₂, Ti₂ at 0.8 Å, O₂ at 1.5 Å, O₂ at 2.5 Å", "on_the_relaxed_bare_face": "each element's outermost atom lies at a depth of 0.0 Å for O and 0.8 Å for Ti", "hse06_gap_eV": 3.37, "r2scan_rvv10_gap_without_spin_orbit_coupling_eV": 2.21, "spin_orbit_coupling_included": false, "bare_ionisation_energy_eV": 7.54, "bare_electron_affinity_eV": 4.16}, "film": {"formula": "PbSb2O6", "space_group": "P-31m", "lattice_lengths_A": [5.313, 5.313, 5.35], "face": "(11-20)", "cells_in_the_ending": 1, "outer_planes_before_relaxing": "O₂, O at 0.4 Å, PbSb₂ at 1.0 Å, O at 1.6 Å", "on_the_relaxed_bare_face": "each element's outermost atom lies at a depth of 0.0 Å for O, 0.8 Å for Pb and 1.1 Å for Sb", "note": "The lattice lengths are the unstrained crystal's, and the bare levels the strained film's.", "hse06_gap_eV": 3.21, "r2scan_rvv10_gap_without_spin_orbit_coupling_eV": 2.53, "spin_orbit_coupling_included": true, "bare_ionisation_energy_eV": 7.43, "bare_electron_affinity_eV": 4.21}, "fit": "1 cell of PbSb₂O₆(11-20) on 2 of TiO₂(101), with [0001] along [10-1], in 50.1 Å² and 159 atoms; the film is strained by +2.0% and −0.3% in the plane and −0.3% along its normal", "values": {"valence_offset_eV": -0.15, "conduction_offset_eV": -0.31, "work_of_separation_J_per_m2": 1.38, "shortest_distance_across_A": 1.93, "interface_dipole_eV": -0.27, "alignment": "staggered (type II), with the lower conduction edge in PbSb₂O₆ and the higher valence edge in TiO₂"}, "standard_errors": {}, "definitions": {"valence_offset_eV": "The film's valence edge less the substrate's.", "conduction_offset_eV": "The film's conduction edge less the substrate's.", "work_of_separation_J_per_m2": "The energy to part the interface into two relaxed slabs, with the film still strained.", "shortest_distance_across_A": "The shortest distance between an atom of the substrate and one of the film.", "interface_dipole_eV": "How far joining raises the film's levels against the substrate's, from where a common vacuum level puts them."}, "search": ["the learned potential PET-MAD, with D3's dispersion, relaxed 32 placings, and has a work of separation of 1.40 J/m² for this one", "TiO₂ ends, before relaxing and in one cell of its face, in O₂, Ti₂ at 0.8 Å, O₂ at 1.5 Å, O₂ at 2.5 Å", "PbSb₂O₆ ends, before relaxing and in one cell of its face, in O₂, O at 0.4 Å, PbSb₂ at 1.0 Å, O at 1.6 Å"], "other_endings": [], "bonding": "shortest distance across 1.93 Å (Sb–O, the film's atom first); contacts within 1.17 times their covalent radii and 0.7 Å of both atoms' shortest: Sb–O 2.0 per nm² at 1.93 Å, O–Ti 6.0 per nm² at 1.94–2.32 Å, Pb–O 2.0 per nm² at 2.35 Å", "structure": {"cell_A": [[0.0, 5.458, 0.0], [-9.175, 0.0, 0.0], [0.0, 0.0, 51.2]], "symbols": "O O Ti Ti O O O O Ti Ti O O O O Ti Ti O O O O Ti Ti O O O O Ti Ti O O O O Ti Ti O O O O Ti Ti O O O O Ti Ti O O O O Ti Ti O O O O Ti Ti O O O O Ti Ti O O O O Ti Ti O O O O Ti Ti O O O O Ti Ti O O O O Ti Ti O O O O Ti Ti O O O O O Pb Sb Sb O O O O O O Pb Sb Sb O O O O O O Pb Sb Sb O O O O O O Pb Sb Sb O O O O O O Pb Sb Sb O O O O O O Pb Sb Sb O O O O O O Pb Sb Sb O O O", "substrate_atoms": 96, "positions_from_the_learned_potential_A": [[-3.26, 4.52, 6.57], [-3.63, 1.8, 6.57], [-4.36, 0.34, 7.38], [-2.52, 3.07, 7.38], [-1.39, 1.43, 8.02], [-0.9, 4.16, 8.02], [-3.22, 2.94, 9.05], [-3.66, 0.21, 9.05], [-4.69, 4.09, 9.73], [-2.19, 1.36, 9.73], [-1.38, 5.3, 10.52], [-0.91, 2.57, 10.52], [-3.18, 1.35, 11.49], [-3.7, 4.08, 11.49], [-4.59, 2.55, 12.25], [-2.29, 5.28, 12.25], [-1.4, 3.73, 13.01], [-0.9, 1.0, 13.01], [-3.19, 5.24, 13.98], [-3.69, 2.51, 13.98], [-4.59, 0.95, 14.74], [-2.29, 3.68, 14.74], [-1.4, 2.12, 15.5], [-0.9, 4.85, 15.5], [-3.19, 3.63, 16.47], [-3.69, 0.91, 16.47], [-4.59, 4.81, 17.23], [-2.29, 2.08, 17.23], [-1.4, 0.52, 17.98], [-0.9, 3.25, 17.98], [-3.19, 2.03, 18.96], [-3.69, 4.76, 18.96], [-4.59, 3.2, 19.71], [-2.29, 0.48, 19.71], [-1.36, 4.39, 20.46], [-0.9, 1.67, 20.49], [-3.14, 0.42, 21.45], [-3.63, 3.17, 21.43], [-4.55, 1.72, 22.14], [-2.21, 4.39, 22.3], [-1.3, 2.79, 23.07], [-0.8, 0.06, 22.92], [-3.08, 4.31, 23.99], [-3.61, 1.51, 23.84], [-4.67, 5.33, 24.39], [-2.3, 2.39, 24.75], [-1.42, 0.94, 25.29], [-8.22, 5.43, 26.37], [-7.84, 4.52, 6.57], [-8.21, 1.8, 6.57], [-8.95, 0.34, 7.38], [-7.11, 3.07, 7.38], [-5.98, 1.43, 8.02], [-5.49, 4.16, 8.02], [-7.81, 2.94, 9.05], [-8.25, 0.21, 9.05], [-0.11, 4.09, 9.73], [-6.77, 1.36, 9.73], [-5.97, 5.3, 10.52], [-5.5, 2.57, 10.52], [-7.77, 1.35, 11.49], [-8.28, 4.08, 11.49], [0.0, 2.55, 12.25], [-6.88, 5.28, 12.25], [-5.98, 3.73, 13.01], [-5.49, 1.0, 13.01], [-7.78, 5.24, 13.98], [-8.28, 2.51, 13.98], [0.0, 0.95, 14.74], [-6.88, 3.68, 14.74], [-5.98, 2.12, 15.5], [-5.49, 4.85, 15.5], [-7.78, 3.63, 16.47], [-8.28, 0.91, 16.47], [0.0, 4.81, 17.23], [-6.88, 2.08, 17.23], [-5.98, 0.52, 17.98], [-5.49, 3.25, 17.98], [-7.78, 2.03, 18.96], [-8.28, 4.76, 18.96], [0.0, 3.2, 19.71], [-6.88, 0.48, 19.71], [-5.99, 4.38, 20.43], [-5.46, 1.66, 20.46], [-7.76, 0.45, 21.44], [-8.26, 3.15, 21.42], [-0.03, 1.62, 22.18], [-6.97, 4.3, 22.2], [-5.9, 2.83, 22.94], [-5.48, 0.04, 22.81], [-7.81, 4.28, 23.9], [-8.19, 1.63, 23.97], [-8.96, 0.2, 24.7], [-6.63, 2.79, 24.8], [-5.69, 1.3, 25.24], [-5.5, 4.11, 25.41], [-3.93, 4.54, 44.63], [-7.36, 4.54, 44.63], [-1.06, 5.04, 44.06], [-5.64, 0.39, 43.79], [-8.71, 3.89, 43.51], [-2.58, 3.9, 43.51], [-1.06, 2.61, 43.33], [-7.55, 2.56, 42.53], [-3.74, 2.56, 42.53], [-8.52, 4.83, 41.78], [-2.78, 4.83, 41.78], [-5.65, 4.69, 41.63], [-1.06, 0.95, 40.93], [-4.1, 3.6, 40.89], [-7.19, 3.6, 40.89], [-5.65, 2.52, 40.25], [-2.8, 2.51, 39.86], [-8.5, 2.51, 39.86], [-3.91, 4.74, 39.24], [-7.38, 4.74, 39.24], [-1.06, 4.74, 38.88], [-5.65, 0.9, 38.24], [-8.71, 3.63, 38.23], [-2.59, 3.63, 38.23], [-1.06, 2.52, 37.59], [-7.39, 2.52, 37.23], [-3.91, 2.52, 37.23], [-8.5, 4.74, 36.59], [-2.79, 4.74, 36.59], [-5.65, 4.74, 36.23], [-1.06, 0.9, 35.59], [-4.12, 3.63, 35.59], [-7.18, 3.63, 35.59], [-5.65, 2.52, 34.94], [-2.8, 2.52, 34.58], [-8.5, 2.52, 34.58], [-3.91, 4.74, 33.94], [-7.38, 4.74, 33.94], [-1.06, 4.74, 33.58], [-5.65, 0.9, 32.94], [-8.71, 3.63, 32.94], [-2.59, 3.63, 32.94], [-1.06, 2.52, 32.29], [-7.42, 2.49, 31.89], [-3.9, 2.53, 31.9], [-8.49, 4.74, 31.31], [-2.76, 4.74, 31.26], [-5.63, 4.72, 30.95], [-0.99, 0.91, 30.35], [-4.1, 3.65, 30.25], [-7.18, 3.63, 30.27], [-5.64, 2.56, 29.6], [-2.74, 2.5, 29.26], [-8.48, 2.62, 29.12], [-3.89, 4.72, 28.55], [-7.35, 4.88, 28.76], [-1.04, 4.75, 28.46], [-5.99, 1.03, 27.57], [-8.59, 3.93, 27.53], [-2.48, 3.64, 27.69], [-0.98, 3.39, 26.38], [-7.44, 2.72, 26.57], [-3.42, 2.7, 26.35]], "relaxed_positions_A": [[-3.26, 4.52, 6.57], [-3.63, 1.8, 6.57], [-4.36, 0.34, 7.38], [-2.52, 3.07, 7.38], [-1.39, 1.43, 8.02], [-0.9, 4.16, 8.02], [-3.22, 2.94, 9.05], [-3.66, 0.21, 9.05], [-4.69, 4.09, 9.73], [-2.19, 1.36, 9.73], [-1.38, 5.3, 10.52], [-0.91, 2.57, 10.52], [-3.18, 1.35, 11.49], [-3.7, 4.08, 11.49], [-4.59, 2.55, 12.25], [-2.29, 5.28, 12.25], [-1.4, 3.73, 13.01], [-0.9, 1.0, 13.01], [-3.19, 5.24, 13.98], [-3.69, 2.51, 13.98], [-4.59, 0.95, 14.74], [-2.29, 3.68, 14.74], [-1.4, 2.12, 15.5], [-0.9, 4.85, 15.5], [-3.19, 3.63, 16.47], [-3.69, 0.91, 16.47], [-4.59, 4.81, 17.23], [-2.29, 2.08, 17.23], [-1.4, 0.52, 17.98], [-0.9, 3.25, 17.98], [-3.19, 2.03, 18.96], [-3.69, 4.76, 18.96], [-4.59, 3.2, 19.71], [-2.29, 0.48, 19.71], [-1.36, 4.38, 20.47], [-0.9, 1.66, 20.5], [-3.14, 0.43, 21.45], [-3.63, 3.17, 21.43], [-4.5, 1.67, 22.11], [-2.18, 4.34, 22.32], [-1.3, 2.79, 23.08], [-0.8, 0.05, 22.92], [-3.09, 4.3, 23.99], [-3.61, 1.51, 23.85], [-4.66, 5.33, 24.41], [-2.29, 2.37, 24.75], [-1.42, 0.9, 25.3], [-8.22, 5.41, 26.39], [-7.84, 4.52, 6.57], [-8.21, 1.8, 6.57], [-8.95, 0.34, 7.38], [-7.11, 3.07, 7.38], [-5.98, 1.43, 8.02], [-5.49, 4.16, 8.02], [-7.81, 2.94, 9.05], [-8.25, 0.21, 9.05], [-0.11, 4.09, 9.73], [-6.77, 1.36, 9.73], [-5.97, 5.3, 10.52], [-5.5, 2.57, 10.52], [-7.77, 1.35, 11.49], [-8.28, 4.08, 11.49], [0.0, 2.55, 12.25], [-6.88, 5.28, 12.25], [-5.98, 3.73, 13.01], [-5.49, 1.0, 13.01], [-7.78, 5.24, 13.98], [-8.28, 2.51, 13.98], [0.0, 0.95, 14.74], [-6.88, 3.68, 14.74], [-5.98, 2.12, 15.5], [-5.49, 4.85, 15.5], [-7.78, 3.63, 16.47], [-8.28, 0.91, 16.47], [0.0, 4.81, 17.23], [-6.88, 2.08, 17.23], [-5.98, 0.52, 17.98], [-5.49, 3.25, 17.98], [-7.78, 2.03, 18.96], [-8.28, 4.76, 18.96], [0.0, 3.2, 19.71], [-6.88, 0.48, 19.71], [-5.99, 4.37, 20.44], [-5.46, 1.65, 20.46], [-7.75, 0.45, 21.44], [-8.26, 3.15, 21.42], [0.02, 1.58, 22.15], [-6.93, 4.25, 22.21], [-5.9, 2.83, 22.95], [-5.48, 0.05, 22.83], [-7.8, 4.27, 23.91], [-8.18, 1.61, 23.97], [-8.95, 0.19, 24.69], [-6.63, 2.79, 24.82], [-5.68, 1.3, 25.25], [-5.51, 4.13, 25.43], [-3.94, 4.53, 44.6], [-7.37, 4.54, 44.6], [-1.07, 5.03, 44.03], [-5.65, 0.38, 43.76], [-8.72, 3.89, 43.48], [-2.59, 3.89, 43.48], [-1.07, 2.6, 43.3], [-7.56, 2.55, 42.5], [-3.75, 2.55, 42.51], [-8.52, 4.82, 41.75], [-2.79, 4.82, 41.75], [-5.66, 4.68, 41.6], [-1.07, 0.95, 40.9], [-4.11, 3.6, 40.87], [-7.2, 3.6, 40.86], [-5.65, 2.51, 40.22], [-2.81, 2.5, 39.83], [-8.5, 2.5, 39.83], [-3.92, 4.73, 39.21], [-7.39, 4.73, 39.21], [-1.07, 4.73, 38.85], [-5.66, 0.89, 38.21], [-8.71, 3.62, 38.21], [-2.6, 3.62, 38.21], [-1.07, 2.51, 37.56], [-7.39, 2.51, 37.2], [-3.92, 2.51, 37.2], [-8.51, 4.73, 36.56], [-2.8, 4.73, 36.56], [-5.65, 4.73, 36.2], [-1.07, 0.89, 35.56], [-4.13, 3.62, 35.56], [-7.18, 3.62, 35.56], [-5.66, 2.51, 34.91], [-2.81, 2.51, 34.55], [-8.51, 2.51, 34.55], [-3.92, 4.73, 33.91], [-7.39, 4.73, 33.91], [-1.07, 4.73, 33.55], [-5.66, 0.89, 32.91], [-8.71, 3.62, 32.91], [-2.6, 3.62, 32.91], [-1.07, 2.51, 32.26], [-7.43, 2.48, 31.88], [-3.9, 2.51, 31.88], [-8.49, 4.73, 31.29], [-2.78, 4.73, 31.25], [-5.63, 4.7, 30.95], [-0.99, 0.9, 30.32], [-4.11, 3.63, 30.24], [-7.18, 3.62, 30.26], [-5.65, 2.54, 29.6], [-2.75, 2.49, 29.25], [-8.5, 2.61, 29.13], [-3.9, 4.71, 28.55], [-7.36, 4.86, 28.76], [-1.05, 4.73, 28.46], [-6.0, 1.01, 27.56], [-8.6, 3.91, 27.54], [-2.5, 3.64, 27.68], [-0.99, 3.34, 26.4], [-7.45, 2.7, 26.58], [-3.44, 2.69, 26.35]], "largest_force_eV_per_A": 0.029}, "notes_on_the_results": {"warnings": ["The joined cell has rearranged, moving an atom of O in TiO₂ by 2.6 Å, and another search could end elsewhere.", "The crystals have begun to react or mix, and the values include that. These atoms have lost at least half of their shortest bonds to their own crystal, and are bonded to the other: 1 O of TiO₂ (from Ti to Sb)."]}, "run_times": ["structure search with the learned potential PET-MAD and D3 (159 atoms): 462 s on 16 vCPUs (AMD EPYC).", "r²SCAN+rVV10 potentials and edges of a bulk crystal in our DFT code, 2 runs (6 to 9 atoms): 4 to 5 s each on 16 vCPUs (AMD EPYC).", "HSE06 band edges of a bulk crystal in our DFT code, 2 runs (6 to 9 atoms): 6 to 10 s each on 16 vCPUs (AMD EPYC).", "r²SCAN+rVV10 relaxation of a slab in our DFT code, 3 runs (63 to 159 atoms): 43 to 327 s each on 16 vCPUs (AMD EPYC, Intel Xeon).", "r²SCAN+rVV10 single point of a slab in our DFT code, 3 runs (63 to 159 atoms): 19 to 94 s each on 16 vCPUs (AMD EPYC)."]}